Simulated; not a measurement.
{"reaction": "Ta((CH3)3CN)(N(CH3)2)3 + CH3 → Ta((CH3)3CN)(CH3NCH2)(N(CH3)2)2 + CH4", "what": "Abstraction in the gas: CH3 takes H from C.", "abbreviations": {"(CH3)3CN": "tert-butylimido, bound by N"}, "about": "One reaction of two uncharged molecules in the gas. The first is a precursor for atomic layer or chemical vapour deposition, a fragment of one or the product of its earlier exchanges, and the other a co-reactant, etchant, by-product or radical that it may meet. Such reactions run where doses overlap, and are only analogues of those on a surface. The reaction was listed by rule, so the same pair may react faster in another way, and its molecules may never have been made. Each is taken as a monomer, though some, such as BH3 and many of Al's, dimerise. Formulas show which atoms are joined, and no multiple bonds.", "method": {"program": "PySCF 2.15.1, in Gaussian basis sets with density fitting. Elements beyond Kr have scalar-relativistic core potentials, and lighter ones no relativity.", "search": "The learned potential OrbMol-v2 searched each molecule's shapes, conformers and spins. It sought the path from random guesses with the bonds half made, and by drawing the free molecules together, and followed each saddle down on both sides. Isomers of one complex are taken to interconvert freely.", "structures": "The lowest few forms of each molecule and the lowest path's saddles were relaxed in ωB97X-D3(BJ), in def2-TZVP with def2-SVP on C and H. So were that path's intermediates, and the reactants' complex and the deepest one where the potential binds them by over 34 kJ/mol, in one whole spin. That functional also gave the harmonic vibrations (by finite differences), the dipoles, the Mayer bond orders and the Hirshfeld charges, whose free atoms are spherical, spin-restricted Hartree–Fock ones.", "energies": "Single points on those structures in def2-TZVPD, with no counterpoise correction. ωB97M-V is the main method, and each molecule has the spin that is lowest in it. Open shells are unrestricted, and so is a singlet saddle, pair's complex or molecule with a partly filled d shell, where ωB97X-D3(BJ) finds that lower. Those states were tested for stability only in that functional, from which the others start. The d⁰ molecules of Cr, Ru and Os were tested too, unless a doubt says otherwise, but are taken as open shells only where all four functionals prefer that by 8 kJ/mol or more, since exact exchange favours it. Other singlet molecules are restricted and untested. r²SCAN has no exact exchange, and usually puts barriers too low. Spin–orbit coupling is left out, but for the levels of free O, OH and halogen atoms, which are from separate first-order PBE0 runs in our DFT code.", "thermal_terms": "Ideal gases at 1 bar, of rigid rotors with unscaled harmonic vibrations, each in one conformer. The entropy of modes under about 100 cm⁻¹ is damped by Grimme's formula. All the methods share these terms.", "rates": "Transition-state theory from the free reactants over each saddle, with Eckart's tunnelling. That is in series with their meeting, as hard spheres 5 Å across, and with the products' parting, by detailed balance with such a meeting (or for a single product, with its falling apart at kT/h). They're forward rates, in the limit of high pressure, with any complex in a steady state. An error of 10 kJ/mol changes one eightfold at 300 °C. The shared entropies' error can be tenfold too, and isn't in the spread."}, "known_errors": ["Against measurements on small molecules, ωB97M-V missed three of our five marks. Its reaction enthalpies are off by 7 kJ/mol on average (8%) in 27 cases with no transition metal, which passed, and by 20 (24%) in 14 with one, which missed. Its 16 rates of abstraction are off threefold on average, which passed. Its 12 other rates are off twentyfold, and their changes between like cases by 106%, which missed. The worst are its only two of transition metals: Ti(NMe2)4 with NH3 is ten million times too slow, for no known reason, and Fe(CO)4 with H2, which changes spin, 20,000 times too fast. Its 20 activation energies are off by 7 kJ/mol (42%), which missed. In that order CCSD(T), which lacks that Ti case, is off by 6%, 16%, elevenfold, eightfold and 21%. Four more cases have no calculated rate. Nearly all the rates are of silanes and germanes, and none is of Mo, W, Ru, Rh or Ir, nor of an exchange between centres, a silylation, an addition to an oxo or a transfer of O.", "In 47 random cases with a rate, most of them small, a separate search from other random starts gave one over ten times higher in 1 (2%), by 300,000 times, and over ten times lower in 2.", "DFT refines only the potential's lowest saddle for a stage, unless that fails. "], "molecules": {"Ta((CH3)3CN)(N(CH3)2)3": {"spin": "singlet", "reacting_bonds": ["C–H 1.10 Å, order 0.95"], "charges_e": ["Ta +0.67", "C -0.07"], "dipole_D": 1.52, "symmetry_number": 3}, "CH3": {"spin": "doublet", "dipole_D": 0.0, "symmetry_number": 6}, "Ta((CH3)3CN)(CH3NCH2)(N(CH3)2)2": {"spin": "doublet", "charges_e": ["Ta +0.68"], "dipole_D": 0.86, "symmetry_number": 1}, "CH4": {"spin": "singlet", "reacting_bonds": ["C–H 1.10 Å, order 1.00"], "dipole_D": 0.0, "symmetry_number": 12}}, "reaction_enthalpy_at_298_K_kJ_mol": {"ωB97M-V": -65.7, "PW6B95-D3(BJ)": -71.9, "PBE0-D3(BJ)": -65.8, "r²SCAN-D4": -63.8, "range": "8.1 kJ/mol, 12% of their mean size", "signs": "agree"}, "of_which_zero_point_kJ_mol": 2.6, "reaction_entropy_at_298_K_J_mol_K": 11.2, "ωB97M-V_reaction_free_energy_at_1_bar_kJ_mol": {"100 °C": -69.8, "200 °C": -70.7, "300 °C": -71.6, "400 °C": -72.4}, "paths": [{"whole_spin": "doublet", "tries": 224, "path": "The lowest found. A lower one may exist.", "stages": [{"saddle_between": "the reactants' complex and the products' complex, by descents on the potential, whose saddle is like this one", "imaginary_mode_cm-1": "1498i", "enthalpy_over_the_free_reactants_at_298_K_kJ_mol": {"ωB97M-V": 34.5, "PW6B95-D3(BJ)": 22.0, "PBE0-D3(BJ)": 17.9, "r²SCAN-D4": 17.3, "range": "17.2 kJ/mol, 75% of their mean size", "signs": "agree"}, "of_which_zero_point_kJ_mol": -2.6, "entropy_at_298_K_J_mol_K": -127.9, "parting": ["C–H 1.27 Å, order 0.61"], "forming": ["C–H 1.46 Å, order 0.43"], "charge_on_the_first_reactants_atoms_e": 0.05, "spin_on_them": 0.45, "structure_Å": "Ta 0.00 0.00 0.00; C -1.33 2.95 -2.32; H -0.75 3.57 -1.63; H -1.56 3.54 -3.22; H -2.28 2.68 -1.83; C -0.55 1.67 -2.68; C 0.78 2.04 -3.34; H 1.35 1.13 -3.60; H 1.40 2.64 -2.65; H 0.62 2.63 -4.26; C -1.39 0.81 -3.64; H -2.34 0.53 -3.17; H -1.60 1.35 -4.58; H -0.84 -0.12 -3.89; N -0.29 0.92 -1.48; C 2.99 -0.31 -0.86; H 2.70 0.52 -1.52; H 3.33 -1.16 -1.49; H 3.86 0.02 -0.26; N 1.88 -0.68 -0.01; C 2.20 -1.78 0.89; H 2.53 -2.68 0.33; H 3.01 -1.51 1.59; H 1.33 -2.07 1.49; C -1.69 -2.06 1.35; H -2.69 -1.72 1.66; H -0.98 -1.73 2.12; H -1.68 -3.17 1.34; N -1.32 -1.52 0.05; C -2.25 -1.86 -0.98; H -1.86 -1.65 -1.99; H -3.26 -1.09 -0.87; H -2.64 -2.89 -0.91; C -1.03 2.47 1.60; H -1.87 2.44 2.33; H -0.36 3.29 1.90; H -1.44 2.70 0.61; N -0.33 1.20 1.57; C 0.24 0.84 2.85; H -0.54 0.71 3.63; H 0.95 1.61 3.21; H 0.80 -0.11 2.79; C -4.20 -0.01 -0.63; H -5.01 -0.43 -0.02; H -4.52 0.32 -1.63; H -3.57 0.72 -0.10"}], "lowest_complexes_found": [{"what": "the reactants' complex", "enthalpy_over_the_free_reactants_at_298_K_kJ_mol": {"ωB97M-V": -4.7, "PW6B95-D3(BJ)": -5.9, "PBE0-D3(BJ)": -5.0, "r²SCAN-D4": -4.1, "range": "1.8 kJ/mol, of values near zero", "signs": "agree"}, "entropy_at_298_K_J_mol_K": -90.5, "parting": ["C–H 1.11 Å, order 0.95"], "forming": ["C–H 2.96 Å, order 0.00"], "charge_on_the_first_reactants_atoms_e": -0.01, "spin_on_them": 0.04}]}], "rates": {"°C": [100, 200, 300, 400], "log10_rate_constant_cm3_per_molecule_and_s": {"ωB97M-V": [-17.3, -16.5, -15.9, -15.4], "PW6B95-D3(BJ)": [-15.7, -15.1, -14.8, -14.4], "PBE0-D3(BJ)": [-15.1, -14.7, -14.4, -14.1], "r²SCAN-D4": [-15.0, -14.6, -14.3, -14.1], "range": [2.3, 1.9, 1.6, 1.3]}, "ωB97M-V_log10_chance_per_collision": [-8.1, -7.3, -6.7, -6.3], "ωB97M-V_limited_at_300_°C_by": "a saddle", "ωB97M-V_tunnelling_factor_at_the_highest_saddle": [4.9, 2.6, 1.9, 1.6]}, "run_times": ["search over shapes, conformers and spins, with the learned potential OrbMol-v2, 2 runs (41 to 42 atoms): 234 to 318 s each on 16 vCPUs (AMD EPYC).", "ωB97X-D3(BJ) relaxations and vibrations, and single points in four functionals, in PySCF, 2 runs (41 to 42 atoms): 6,239 to 7,902 s each on 32 vCPUs (AMD EPYC).", "search over shapes, conformers and spins, with the learned potential OrbMol-v2, 2 runs (4 to 5 atoms): 9 to 13 s each on 4 vCPUs (AMD EPYC, Intel Xeon).", "ωB97X-D3(BJ) relaxations and vibrations, and single points in four functionals, in PySCF, 2 runs (4 to 5 atoms): 15 to 17 s each on 4 vCPUs (AMD EPYC).", "search for a reaction's path, with the learned potential OrbMol-v2 (46 atoms): 2,048 s on 16 vCPUs (Intel Xeon).", "ωB97X-D3(BJ) saddle search and vibrations, and single points in four functionals, in PySCF (46 atoms): 17,893 s on 32 vCPUs (AMD EPYC).", "ωB97X-D3(BJ) relaxation of a complex, its vibrations, and single points in four functionals, in PySCF (46 atoms): 12,209 s on 32 vCPUs (AMD EPYC).", "search for a reaction's path, with the learned potential OrbMol-v2 (46 atoms): 1,739 s on 32 vCPUs (AMD EPYC)."]}